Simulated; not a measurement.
{"formula": "Fr3OI", "space_group": "P6_3/mmc", "property": "band gap", "method": {"name": "HSE06, without phonons or spin–orbit coupling, but for the values that name the coupling", "program": "dft", "known_error": "In our tests on 150 semiconductors to which it gave 1 to 4 eV, HSE06 missed the measured gap by 0.3 eV on average, and was up to about 1 eV too narrow in ionic ones."}, "notes": ["The change that spin–orbit coupling makes to the gap is from HSE06 made self-consistent with it.", "In our tests on 16 gaps under 4 eV, HSE06 with the coupling was 0.2 eV narrower than measured on average, and it can be 1 eV narrower in an ionic crystal.", "The remaining notes are on the crystal's structure and ground state.", "Nearly all the compounds of Fr from which the hull is built are copies of like elements' compounds, so a missing competing phase is likelier than usual."], "structure": {"cell": {"a": 8.153, "c": 7.172}, "sites": [["Fr", "6h", 0.8413, 0.6826, 0.25], ["O", "2a", 0, 0, 0], ["I", "2c", "1/3", "2/3", 0.25]], "relaxed_in": "r²SCAN+rVV10", "starting_structure": "a guess, made by putting other elements into another crystal's structure, with its cell estimated from like compounds, by learned potentials and a fit to DFT's volumes"}, "values": {"band_gap_eV": 2.46, "gap_type": "indirect, but nearly direct", "valence_top_at": "M", "conduction_bottom_at": "Γ", "least_direct_gap_eV": 2.48, "least_direct_gap_at": "Γ", "band_gap_with_spin_orbit_eV": 2.35, "gap_type_with_spin_orbit": "indirect", "least_direct_gap_with_spin_orbit_eV": 2.44}, "ground_state": {"method": "r²SCAN+rVV10", "program": "dft", "energy_above_hull_meV_per_atom": 0, "band_gap_eV": 1.78, "band_gap_with_spin_orbit_eV": 1.7, "magnetic_order": "none"}, "notes_on_the_results": {"notes": ["The remaining notes are on the crystal's structure and ground state.", "Rough estimates put some other structures of this formula higher. They rest partly on a stored DFT result in the DFT code's r²SCAN, shifted by a fit to the scale of the DFT code's r²SCAN+rVV10, and partly on a structure that a learned potential relaxed, and DFT didn't."]}, "run_times": {"this_property": ["HSE06 single point with band energies (10 atoms, 36 k-points, bands at 2 k-points): 35 s on 32 vCPUs (Intel Xeon).", "HSE06 single point (10 atoms, 12 k-points): 12 s on 16 vCPUs (Intel Xeon).", "HSE06+SOC single point (10 atoms, 12 k-points): 3.7 min on 32 vCPUs (Intel Xeon).", "Together these used 2.4 vCPU-hours."]}}